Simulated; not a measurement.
{"formula": "K2Pb4Si8O21", "space_group": "P-1", "property": "Bader charges", "method": {"name": "r²SCAN, with Bader's analysis of the density", "program": "our DFT code", "known_error": "In our tests on over 100 crystals, our DFT code's and VASP's mean charges of an element differed by 0.01 e in the median, and by about 0.3 e at most, in perchlorates, where our DFT code's match a calculation with all the electrons."}, "notes": ["Sites are numbered by element in the order of the structure's list, and are given only where an element's atoms differ by 0.05 e or more.", "A Bader charge is not an oxidation state: in a salt it's usually smaller, and in an alloy it also counts how the atoms share the space.", "Our own script averages the atoms' charges, and gives any maximum of the density on a bond between two like atoms of a non-metal or metalloid to those atoms.", "The values leave out spin–orbit coupling.", "The remaining notes are on the crystal's structure and ground state.", "The gap in r²SCAN is typically 20 to 30% too narrow, by our tests.", "With spin–orbit coupling a gap in r²SCAN is usually too narrow, so it needn't be nearer the real one than the gap without."], "caution": "The crystal's structure or ground state is in some doubt; see the notes after the results.", "structure": {"cell": {"a": 6.898, "b": 7.376, "c": 12.129, "alpha": 86.56, "beta": 110.5, "gamma": 113.64}, "sites": [["K", "2i", 0.2213, 0.7084, 0.9385], ["Pb", "2i", 0.1266, 0.704, 0.3346], ["Pb", "2i", 0.1834, 0.1858, 0.4331], ["Si", "2i", 0.1555, 0.2065, 0.9627], ["Si", "2i", 0.3231, 0.1361, 0.7808], ["Si", "2i", 0.3811, 0.4214, 0.2198], ["Si", "2i", 0.3892, 0.8443, 0.6605], ["O", "1a", 0, 0, 0], ["O", "2i", 0.0157, 0.3122, 0.8717], ["O", "2i", 0.0855, 0.1071, 0.6801], ["O", "2i", 0.1646, 0.3276, 0.2579], ["O", "2i", 0.1564, 0.8084, 0.5539], ["O", "2i", 0.3223, 0.1513, 0.9145], ["O", "2i", 0.3245, 0.3588, 0.0817], ["O", "2i", 0.383, 0.0218, 0.3641], ["O", "2i", 0.3887, 0.9486, 0.778], ["O", "2i", 0.4035, 0.6299, 0.7003], ["O", "2i", 0.4733, 0.6644, 0.2332]], "relaxed_in": "r²SCAN", "starting_structure": "a guess, made by putting other elements into another crystal's structure, and relaxing or resizing it with learned potentials"}, "values": {"mean_charges_e": {"K": 0.89, "Pb": 1.43, "Si": 3.33, "O": -1.63}, "charges_of_unlike_sites_e": {"O1": -1.71, "O2": -1.57, "O3": -1.52, "O4": -1.56, "O5": -1.56, "O6": -1.69, "O7": -1.7, "O8": -1.53, "O9": -1.69, "O10": -1.7, "O11": -1.7}, "mean_basin_volumes_Å3": {"K": 20.4, "Pb": 26.1, "Si": 2.8, "O": 17.1}}, "ground_state": {"method": "r²SCAN", "program": "our DFT code", "energy_above_hull_meV_per_atom": 0, "magnetic_order": "none"}, "notes_on_the_results": {"notes": ["The remaining notes are on the crystal's structure and ground state.", "The crystal's relaxation moved far from the starting structure."]}, "run_times": {"this_property": ["Our DFT code, r²SCAN single point with Bader charges (35 atoms, 90 k-points): 27 s on 16 vCPUs (Intel Xeon)."]}}